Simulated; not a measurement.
{"formula": "PmAsO4", "space_group": "I4_1/amd", "property": "Bader charges", "method": {"name": "r²SCAN, with Bader's analysis of the density", "program": "our DFT code", "known_error": "In our tests on ten compounds of lanthanides with 4f in the core, our DFT code's charge on the lanthanide was 0.03 to 0.08 e higher than VASP's, and no other element's differed by more."}, "notes": ["A Bader charge is not an oxidation state: in a salt it's usually smaller, and in an alloy it also counts how the atoms share the space.", "Our own script averages the atoms' charges, and gives any maximum of the density on a bond between two like atoms of a non-metal or metalloid to those atoms.", "The remaining notes are on the crystal's structure and ground state.", "Pm is calculated as trivalent, with its 4f electrons held in the core, so their moment and levels are left out. Its PAW file is pslibrary's, regenerated with an added f projector that was set by agreement with VASP.", "The gap in r²SCAN is usually too narrow, but the 4f levels that are left out, above all Pr's and Tb's, can really lie inside a wide gap, and make the real one narrower still."], "values": {"mean_charges_e": {"Pm": 2.33, "As": 2.84, "O": -1.29}, "mean_basin_volumes_Å3": {"Pm": 15.2, "As": 7.7, "O": 15.4}}, "structure": {"origin_choice": 2, "cell": {"a": 7.247, "c": 6.421}, "sites": [["Pm", "4a", 0, 0.75, 0.125], ["As", "4b", 0, 0.25, 0.375], ["O", "16h", 0, 0.0713, 0.2061]], "relaxed_in": "r²SCAN", "starting_structure": "a guess, made by putting other elements into another crystal's structure, and relaxing or resizing it with learned potentials"}, "ground_state": {"method": "r²SCAN", "program": "our DFT code", "energy_above_hull_meV_per_atom": 0, "magnetic_order_without_4f_moments": "none"}, "run_times": {"this_property": ["Our DFT code, r²SCAN single point with Bader charges (12 atoms, 6×6×6 k-mesh): 23 s on 4 vCPUs (Intel Xeon)."]}}